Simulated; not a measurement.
{"formula": "RbTcF8", "space_group": "P4/nmm", "property": "phonon spectrum", "method": {"name": "harmonic phonons by finite displacements in r²SCAN", "program": "The DFT code for the forces and phonopy 4.13 for the interpolation, with our own scripts for the force constants and sums", "known_error": "In our tests of r²SCAN on insulators without moments, the highest optical frequency at Γ, without any longitudinal shift, was typically 1.3% from the measured one (91 crystals) and the entropy at 298 K 1.2% (62), with nine in ten within about 6 and 4%, but one soft polar mode was 30% too low."}, "notes": ["The force constants are from frozen waves at 6 distinct wavevectors, on a superlattice that is at least 9 Å across.", "The LO–TO splitting is from Born charges and ε∞ found by perturbation theory with r²SCAN.", "The optical frequencies at Γ are without the shift of the longitudinal modes.", "The sums over the modes are given whether or not the crystal survives to each temperature, and leave out anharmonicity and thermal expansion.", "An instability between the calculated wavevectors could be missed, as could a weak one to a uniform strain.", "The Debye temperature is that of a Debye spectrum with the same mean frequency, and can lie far from the usual one, which rests on the sound waves.", "The dispersion's lines are in the reciprocal axes of the conventional cell, and run from Γ up to the wave that doubles the primitive cell. A point with * is interpolated, which is least sure for the lowest branches, and can make a real mode imaginary. At ζ = 0 the longitudinal modes have their shift for that direction. On a superlattice under 10 Å across, a low mode with * can be off by half or more, as one was in our test of HfVGe.", "The remaining notes are on the crystal's structure and ground state.", "The gap of a halide in r²SCAN is typically 25 to 35% too narrow, by our tests."], "caution": "Some of these results are doubtful; see the notes after them.", "structure": {"origin_choice": 2, "cell": {"a": 7.518, "c": 4.995}, "sites": [["Rb", "2a", 0.75, 0.25, 0], ["Tc", "2c", 0.25, 0.25, 0.3874], ["F", "8i", 0.25, 0.0372, 0.5879], ["F", "8j", 0.1003, 0.1003, 0.1782]], "relaxed_in": "r²SCAN", "starting_structure": "a guess, made by putting other elements into another crystal's structure, and relaxing or resizing it with learned potentials"}, "values": {"has_imaginary_modes": null, "highest_frequency_cm-1": 671, "optical_frequencies_at_gamma_cm-1": [32, 32, 32, 32, 36, 49, 51, 51, 53, 58, 60, 70, 74, 75, 91, 91, 91, 92, 92, 242, 247, 308, 308, 309, 309, 333, 334, 386, 386, 390, 390, 395, 395, 398, 398, 401, 409, 410, 426, 433, 458, 496, 500, 510, 510, 510, 510, 512, 514, 580, 580, 618, 618, 644, 646, 646, 646], "highest_longitudinal_frequency_at_gamma_cm-1": 669, "frequencies_at_zone_boundary_cm-1": {"X": [17, 17, 30, 30, 34, 34, 36, 36, 56, 56, 57, 57, 70, 70, 71, 71, 73, 73, 92, 92, 93, 93, 244, 244, 309, 309, 310, 310, 333, 333, 388, 388, 389, 389, 395, 395, 399, 399, 410, 410, 417, 417, 439, 439, 497, 497, 510, 510, 510, 510, 513, 513, 579, 579, 633, 633, 645, 645, 660, 660], "M": [22, 22, 37, 37, 40, 40, 46, 46, 49, 49, 58, 58, 62, 62, 66, 66, 74, 74, 93, 93, 102, 102, 244, 244, 307, 307, 310, 310, 333, 333, 385, 385, 392, 392, 396, 396, 399, 399, 409, 409, 423, 423, 434, 434, 498, 498, 508, 508, 513, 513, 513, 513, 579, 579, 613, 613, 645, 645, 671, 671], "Z": [32, 36, 41, 41, 42, 42, 51, 51, 53, 56, 59, 59, 62, 72, 74, 76, 77, 82, 82, 88, 88, 101, 242, 246, 305, 305, 306, 306, 355, 361, 386, 386, 391, 391, 397, 397, 405, 405, 405, 407, 409, 419, 424, 444, 495, 503, 508, 508, 515, 515, 523, 523, 595, 616, 616, 626, 626, 636, 644, 649], "R": [35, 35, 38, 38, 44, 44, 49, 49, 53, 53, 67, 67, 69, 69, 72, 72, 80, 80, 83, 83, 89, 89, 244, 244, 306, 306, 306, 306, 356, 356, 387, 387, 390, 390, 398, 398, 404, 404, 407, 407, 418, 418, 433, 433, 497, 497, 514, 514, 517, 517, 518, 518, 605, 605, 621, 621, 631, 631, 645, 645], "A": [42, 42, 42, 42, 43, 43, 45, 45, 56, 56, 62, 62, 68, 68, 70, 70, 82, 82, 84, 84, 84, 84, 244, 244, 305, 305, 307, 307, 356, 356, 385, 385, 393, 393, 396, 396, 405, 405, 412, 412, 415, 415, 432, 432, 498, 498, 510, 510, 513, 513, 526, 526, 606, 606, 612, 612, 635, 635, 645, 645]}, "dispersion_cm-1": {"(ζ, 0, 0)": {"ζ = 0": [0, 0, 0, 32, 32, 32, 36, 38, 49, 51, 51, 53, 58, 60, 70, 74, 75, 91, 91, 91, 92, 111, 242, 247, 309, 309, 309, 311, 333, 334, 386, 389, 390, 390, 395, 398, 398, 400, 401, 409, 410, 426, 433, 458, 496, 500, 510, 510, 510, 510, 512, 514, 580, 580, 618, 644, 646, 646, 646, 669], "ζ = 1/4*": [3, 18, 24, 29, 31, 32, 39, 44, 45, 49, 57, 58, 62, 64, 71, 74, 75, 78, 91, 92, 93, 106, 243, 246, 309, 309, 309, 311, 333, 333, 387, 389, 390, 390, 395, 396, 398, 400, 407, 409, 410, 428, 429, 451, 496, 499, 510, 510, 510, 510, 512, 514, 580, 580, 623, 642, 644, 646, 651, 667], "ζ = 1/2": [17, 17, 30, 30, 34, 34, 36, 36, 56, 56, 57, 57, 70, 70, 71, 71, 73, 73, 92, 92, 93, 93, 244, 244, 309, 309, 310, 310, 333, 333, 388, 388, 389, 389, 395, 395, 399, 399, 410, 410, 417, 417, 439, 439, 497, 497, 510, 510, 510, 510, 513, 513, 579, 579, 633, 633, 645, 645, 660, 660]}, "(ζ, ζ, 0)": {"ζ = 0": [0, 0, 0, 32, 32, 32, 36, 38, 49, 51, 51, 53, 58, 60, 70, 74, 75, 91, 91, 91, 92, 111, 242, 247, 309, 309, 309, 311, 333, 334, 386, 389, 390, 390, 395, 398, 398, 400, 401, 409, 410, 426, 433, 458, 496, 500, 510, 510, 510, 510, 512, 514, 580, 580, 618, 644, 646, 646, 646, 669], "ζ = 1/4*": [18, 22, 27, 30, 31, 34, 43, 47, 47, 52, 52, 57, 59, 67, 71, 72, 74, 75, 91, 91, 95, 107, 243, 246, 308, 308, 309, 311, 333, 333, 386, 387, 390, 391, 395, 396, 398, 400, 409, 410, 411, 427, 430, 446, 496, 499, 509, 509, 511, 511, 512, 514, 579, 579, 617, 633, 644, 645, 659, 671], "ζ = 1/2": [22, 22, 37, 37, 40, 40, 46, 46, 49, 49, 58, 58, 62, 62, 66, 66, 74, 74, 93, 93, 102, 102, 244, 244, 307, 307, 310, 310, 333, 333, 385, 385, 392, 392, 396, 396, 399, 399, 409, 409, 423, 423, 434, 434, 498, 498, 508, 508, 513, 513, 513, 513, 579, 579, 613, 613, 645, 645, 671, 671]}, "(0, 0, ζ)": {"ζ = 0": [0, 0, 0, 32, 32, 32, 32, 36, 49, 51, 51, 53, 58, 70, 74, 75, 83, 91, 91, 91, 92, 92, 242, 247, 309, 309, 309, 309, 333, 355, 386, 386, 390, 390, 395, 395, 398, 398, 401, 409, 410, 426, 433, 458, 496, 500, 510, 510, 510, 510, 512, 514, 580, 618, 618, 633, 646, 646, 646, 650], "ζ = 1/4*": [25, 25, 35, 36, 36, 37, 44, 44, 44, 55, 55, 55, 55, 71, 74, 76, 82, 86, 86, 91, 91, 97, 242, 247, 307, 307, 307, 307, 344, 358, 386, 386, 391, 391, 395, 395, 402, 402, 404, 407, 408, 425, 427, 451, 495, 501, 508, 508, 513, 515, 518, 518, 587, 616, 616, 634, 637, 637, 646, 649], "ζ = 1/2": [32, 36, 41, 41, 42, 42, 51, 51, 53, 56, 59, 59, 62, 72, 74, 76, 77, 82, 82, 88, 88, 101, 242, 246, 305, 305, 306, 306, 355, 361, 386, 386, 391, 391, 397, 397, 405, 405, 405, 407, 409, 419, 424, 444, 495, 503, 508, 508, 515, 515, 523, 523, 595, 616, 616, 626, 626, 636, 644, 649]}}, "density_of_states": {"bin_width_cm-1": 40, "percent_of_modes": [8, 21, 7, 0, 0, 0, 3, 7, 3, 11, 12, 1, 12, 1, 2, 6, 5]}, "mean_frequency_cm-1": 308, "mean_frequency_by_element_cm-1": {"Rb": 69, "Tc": 307, "F": 338}, "debye_temperature_of_the_mean_frequency_K": 591, "widest_gap_cm-1": 131, "branch_groups": [{"branches": 22, "range_cm-1": [0, 111], "kinetic_energy_percent": {"F": 62, "Rb": 27, "Tc": 11}}, {"branches": 2, "range_cm-1": [242, 247], "kinetic_energy_percent": {"F": 100}}, {"branches": 4, "range_cm-1": [305, 311], "kinetic_energy_percent": {"F": 96}}, {"branches": 2, "range_cm-1": [333, 361], "kinetic_energy_percent": {"F": 60, "Tc": 40}}, {"branches": 14, "range_cm-1": [385, 458], "kinetic_energy_percent": {"F": 92}}, {"branches": 8, "range_cm-1": [495, 526], "kinetic_energy_percent": {"F": 100}}, {"branches": 8, "range_cm-1": [579, 671], "kinetic_energy_percent": {"F": 81, "Tc": 19}}], "zero_point_energy_meV_per_atom": 57.3, "vibrational_free_energy_meV_per_atom": {"50 K": 56, "100 K": 51, "200 K": 34, "298 K": 9, "600 K": -105, "1000 K": -313}, "vibrational_entropy_J_per_K_mol_atoms": {"50 K": 6.1, "100 K": 12.0, "200 K": 21.0, "298 K": 28.2, "600 K": 43.5, "1000 K": 55.7}, "isochoric_heat_capacity_J_per_K_mol_atoms": {"50 K": 7.2, "100 K": 10.2, "200 K": 16.2, "298 K": 19.8, "600 K": 23.4, "1000 K": 24.4}, "isochoric_specific_heat_at_298_K_J_per_g_K": 0.591, "mean_on_site_force_constant_N_per_m": {"Rb": 28, "Tc": 847, "F": 174}, "rms_displacement_along_one_axis_at_298_K_Å": null, "rms_displacement_along_one_axis_at_0_K_Å": null, "rms_displacement_by_axis_at_298_K_Å": null}, "ground_state": {"method": "r²SCAN", "program": "dft", "energy_above_hull_meV_per_atom": 0, "magnetic_order": "none"}, "notes_on_the_results": {"notes": ["The zone's boundary is listed only where a wave doubles the cell. The softest mode there has 73% of its kinetic energy on F and 18% on Tc. F moves furthest.", "A mode at Γ or on the zone's boundary is too soft, beside the calculation's noise, to be sure of its frequency or that it's real, so the displacements are unsettled and may be far off, and the sums at 50 to 200 K are less sure than the rest."]}, "run_times": {"this_property": ["r²SCAN single point (20 atoms, 96 k-points): 40 s on 4 vCPUs (Intel Xeon).", "r²SCAN single point, 46 runs: from 11 s (20 atoms, 96 k-points) to 1.9 min (40 atoms, 48 k-points) on 16 vCPUs (Intel Xeon), summing to 28 min.", "r²SCAN DFPT permittivity and Born charges with their ground state (20 atoms, 72 k-points, further k-points of its own for the field's response): 28 s on 16 vCPUs (Intel Xeon).", "phonopy, phonon spectrum and thermal properties from given force constants (20 atoms): 6 s on 4 vCPUs (Intel Xeon).", "phonopy, phonon density of states from given force constants (20 atoms): 4 s on 4 vCPUs (Intel Xeon).", "phonopy, phonon dispersion from given force constants (20 atoms): 2 s on 4 vCPUs (Intel Xeon).", "Together these used 7.8 vCPU-hours."]}}